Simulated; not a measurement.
{"formula": "SrAu2Al", "space_group": "Pnma", "property": "plasma frequency and Fermi velocity", "method": {"name": "r²SCAN", "program": "The DFT code and BoltzTraP2 26.3.1", "known_error": "In our tests on 28 metals, its plasma frequencies missed the measured ones by 13% in the median and were mostly too high, most of all in the magnets Fe and FeSn, at 1.7 and 2.6 times the measured."}, "notes": ["BoltzTraP2 interpolated the bands from 1701 irreducible k-points. The sums over the Fermi surface are at 300 K, without spin–orbit coupling. The plasma frequency is Drude's, unscreened. All electrons are taken to have one mean free path λ, which isn't calculated. Correlations that make electrons heavier are left out."], "caution": "The crystal's structure or ground state is in some doubt; see the notes after the results.", "structure": {"cell": {"a": 7.587, "b": 4.506, "c": 10.782}, "sites": [["Sr", "4c", 0.1497, 0.25, 0.1332], ["Au", "4c", 0.1457, 0.25, 0.8029], ["Au", "4c", 0.2016, 0.25, 0.4306], ["Al", "4c", 0.4696, 0.25, 0.8972]], "relaxed_in": "r²SCAN", "starting_structure": "a guess, made by putting other elements into another crystal's structure, and relaxing or resizing it with learned potentials"}, "values": {"plasma_frequency_eV": 3.58, "rms_fermi_velocity_1e5_m_per_s": 5.45, "resistivity_times_mean_free_path_1e-16_ohm_m2": 22.2, "lowest_plasma_frequency_eV": 3.13, "highest_plasma_frequency_eV": 4.25, "resistivity_times_mean_free_path_along_best_axis_1e-16_ohm_m2": 15.6, "resistivity_times_mean_free_path_along_worst_axis_1e-16_ohm_m2": 28.6}, "ground_state": {"method": "r²SCAN", "program": "dft", "energy_above_hull_meV_per_atom": 0, "magnetic_order": "none"}, "notes_on_the_results": {"notes": ["The plasma frequency is 4.25 eV along b, 3.28 along a and 3.13 along c, with a root mean square of 3.58. On their own k-mesh, these sums have 0.38 states per eV and atom at the Fermi level.", "The resistivity times λ is 15.6 × 10⁻¹⁶ Ω m² along b, 27.8 along a and 28.6 along c, with a harmonic mean of 22.2.", "The remaining notes are on the crystal's structure and ground state.", "Learned potentials relaxed some other structures of this formula and put them higher, and DFT didn't calculate them, so one may still be lower."]}, "run_times": {"this_property": ["r²SCAN single point with band energies, 11 runs (16 atoms, 126 k-points): from 12 s (bands at 48 k-points) to 41 s (bands at 567 k-points) on 16 vCPUs (AMD EPYC), summing to 5.8 min.", "BoltzTraP2, band interpolation and Boltzmann transport, 5 runs (16 atoms): from 3 s (10 bands, 48 irreducible k-points) to 19 s (10 bands, 1,701 irreducible k-points) on 4 vCPUs (AMD EPYC), summing to 39 s.", "Together these used 95 vCPU-minutes."]}}